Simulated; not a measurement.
{"formula": "Ba5Sn2Te2", "space_group": "Cmce", "property": "Bader charges", "method": {"name": "r²SCAN+rVV10, with Bader's analysis of the density", "program": "our DFT code", "known_error": "In our tests on over 100 crystals, our DFT code's and VASP's mean charges of an element differed by 0.01 e in the median, and by about 0.3 e at most, in perchlorates, where our DFT code's match a calculation with all the electrons."}, "notes": ["Sites are numbered by element in the order of the structure's list, and are given only where an element's atoms differ by 0.05 e or more.", "A Bader charge is not an oxidation state: in a salt it's usually smaller, and in an alloy it also counts how the atoms share the space.", "Our own script averages the atoms' charges, and gives any maximum of the density on a bond between two like atoms of a non-metal or metalloid to those atoms.", "The values leave out spin–orbit coupling.", "The remaining notes are on the crystal's structure and ground state.", "Without spin–orbit coupling, a narrow gap in r²SCAN+rVV10 of a compound of Sb, Te, Hg or Tl can be too wide as well as too narrow."], "values": {"mean_charges_e": {"Ba": 1.25, "Sn": -1.68, "Te": -1.45}, "charges_of_unlike_sites_e": {"Ba1": 1.2, "Ba2": 1.26}, "mean_basin_volumes_Å3": {"Ba": 31.4, "Sn": 51.0, "Te": 55.0}}, "structure": {"cell": {"a": 17.668, "b": 9.13, "c": 9.142}, "sites": [["Ba", "4a", 0, 0, 0], ["Ba", "16g", 0.1373, 0.1723, 0.331], ["Sn", "8f", 0, 0.1161, 0.6157], ["Te", "8d", 0.203, 0, 0]], "relaxed_in": "r²SCAN+rVV10", "starting_structure": "a guess, made by putting other elements into another crystal's structure, and relaxing or resizing it with learned potentials"}, "ground_state": {"method": "r²SCAN+rVV10", "program": "our DFT code", "energy_above_hull_meV_per_atom": 0, "magnetic_order": "none"}, "run_times": {"this_property": ["Our DFT code, r²SCAN+rVV10 single point with Bader charges (18 atoms, 72 k-points): 28 s on 16 vCPUs (AMD EPYC)."]}}